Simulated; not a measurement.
{"material": "P6/mmm NdGa₂(10-11) on Immm Sr₂PdO₃(001)", "family": "metals on semiconductors and insulators", "design": {"substrate": "Sr2PdO3", "film": "NdGa2", "fit": 1}, "method": "One abrupt interface between two stoichiometric slabs in vacuum, at 0 K, with the film strained to the substrate. Indices are on the axes of each space group's standard setting. Each crystal was relaxed beforehand in r²SCAN+rVV10 in VASP. The learned potential PET-MAD ranked its faces and endings, and with D3 chose the arrangement, and but for magnetic metals and some other magnets set the film's thinning and inner displacements and each slab's far face, which DFT holds as they are. r²SCAN+rVV10 in our DFT code (PAW, 480 eV, dipole correction) relaxed up to 6 Å on each side of the interface, and the same atoms of each slab alone, for up to three pairs of endings. The values are those of the pair with the highest work of separation less the cost of its two cuts, which is the potential's less what the bare slabs gain in DFT. Band edges are those of the unstrained bulk crystals in HSE06, plus any spin–orbit shift from r²SCAN in VASP, lined up by the atoms' potentials in each slab's middle, and followed to the interface along any field there.", "check_against_measurements": {"summary": "The barriers were compared with published measurements on 249 pairs, whatever face was measured and with a pair's two barriers related by its measured gap, and were 0.45 eV off for electrons and 0.53 for holes (root mean square), with the largest misses on wide gaps. Their differences between two substrates under one metal beat predicting none, though for electrons only narrowly without the gaps of over 5 eV, but those between two metals on one substrate didn't: they were 0.44 eV off against 0.38, though 70% of those measured at 0.2 eV or more had the right sign. The works were compared with those of 62 pairs, mostly from liquid drops on ceramics or glass and then raised by 28% (the median by which the solid metals' calculated surface energies exceed their liquids' measured surface tensions), and were 0.76 J/m² too high on average, most of all on nitrides, SiC and diamond, and their differences were worse than predicting none (1.04 against 0.54 J/m²). The dipole is unchecked. Where two metals' barriers were calculated to differ by 0.65 eV or more, the measured difference was typically a third of that, so a ranking of metals is the calculation's, and may not hold in real contacts. The 25 electron barriers that were calculated at 0.6 eV or less, with 1.5 eV or more for holes, were 0.5 eV too low on average. About a fifth of the library was added after this comparison: most of its magnets, ordered alloys and semimetals, every crystal of over 24 atoms, and those with Pr, Nd or a noble gas. Eleven electron barriers with those metals, seven of them Cr's, were then 0.77 eV off, or 0.43 without Cr on BN, which was 2.2 eV too low. Three more were stopped unfinished.", "properties": {"electron barrier": {"bar": "missed, with an error in a change of substrate of 0.63 eV, against a bar of 0.40 and 1.31 for predicting no change", "least_change_taken_as_resolved": "0.65 eV"}, "hole barrier": {"bar": "missed, with an error in a change of substrate of 0.80 eV, against a bar of 0.40 and 1.71 for predicting no change", "least_change_taken_as_resolved": "0.8 eV"}}, "failed": {"a barrier's change between two metals on one substrate": "an error of 0.44 eV, against a bar of 0.40 and 0.38 for predicting no change", "work of separation": "an error in a change of 1.04 J/m², against a bar of 0.45 and 0.54 for predicting no change"}}, "known_limit": "Against measurements of liquid metals on crystals with a gap, this method's works of separation did worse than predicting no change. They are those of ideal, clean faces, and can be many times the measured ones, above all on diamond, SiC and nitrides. Our DFT code often warns that a k-mesh, which is shifted off Γ, lacks the crystal's symmetry. For 107 bulk crystals with that warning, the HSE06 gaps were within 0.1 eV of VASP's. Its effect on the slabs is untested.", "warnings": ["The 4f electrons of Nd are held in the core, as for a trivalent atom, by pslibrary's PAW files with an added f projector that was set by agreement with VASP.", "Nothing tests how far the two crystals would react in time, or whether this interface could be grown. Other faces, endings or oxygen contents can give very different values."], "caution": "Some of these results are doubtful; see the notes after them.", "substrate": {"formula": "Sr2PdO3", "space_group": "Immm", "lattice_lengths_A": [3.518, 3.992, 12.779], "face": "(001)", "cells_in_the_ending": 1, "outer_planes_before_relaxing": "SrO, PdO at 2.0 Å", "on_the_relaxed_bare_face": "each element's outermost atom lies at a depth of 0.0 Å for O, 0.2 Å for Sr and 2.0 Å for Pd", "hse06_gap_eV": 2.03, "r2scan_rvv10_gap_without_spin_orbit_coupling_eV": 0.57, "spin_orbit_coupling_included": true, "bare_ionisation_energy_eV": 3.9, "bare_electron_affinity_eV": 1.87}, "film": {"formula": "NdGa2", "space_group": "P6/mmm", "lattice_lengths_A": [4.232, 4.232, 4.293], "face": "(10-11)", "cells_in_the_ending": 1, "outer_planes_before_relaxing": "Ga, Nd at 0.5 Å, Ga at 0.9 Å, Ga at 2.8 Å", "on_the_relaxed_bare_face": "each element's outermost atom lies at a depth of 0.0 Å for Ga and 0.3 Å for Nd", "note": "The lattice lengths are the unstrained crystal's, and the bare levels the strained film's.", "bare_work_function_eV": 3.91}, "fit": "3 cells of NdGa₂(10-11) on 5 of Sr₂PdO₃(001), with [01-1-1] along [2-10], in 70.2 Å² and 165 atoms; the film is strained by +2.9% and −4.8% in the plane and +1.1% along its normal", "values": {"electron_barrier_eV": 0.44, "hole_barrier_eV": 1.59, "work_of_separation_J_per_m2": 1.09, "shortest_distance_across_A": 2.33, "interface_dipole_eV": 1.6}, "standard_errors": {"electron_barrier_eV": 0.2, "hole_barrier_eV": 0.2, "interface_dipole_eV": 0.2}, "definitions": {"electron_barrier_eV": "The substrate's conduction edge less the Fermi level.", "hole_barrier_eV": "The Fermi level less the substrate's valence edge.", "work_of_separation_J_per_m2": "The energy to part the interface into two relaxed slabs, with the film still strained.", "shortest_distance_across_A": "The shortest distance between an atom of the substrate and one of the film.", "interface_dipole_eV": "How far joining raises the film's levels against the substrate's, from where a common vacuum level puts them.", "standard_errors": "Rough allowances for tied endings, a field in a slab, charge in r²SCAN's bands or a semimetal's gap on the k-mesh. They aren't statistical, and leave out the method's own error."}, "search": ["the learned potential PET-MAD, with D3's dispersion, relaxed 32 placings, and has a work of separation of 1.24 J/m² for this one", "Sr₂PdO₃ ends, before relaxing and in one cell of its face, in SrO, PdO at 2.0 Å", "NdGa₂ ends, before relaxing and in one cell of its face, in Ga, Nd at 0.5 Å, Ga at 0.9 Å, Ga at 2.8 Å", "the potential has no spin, and was given La in place of Nd"], "other_endings": [], "bonding": "shortest distance across 2.33 Å (Nd–O, the film's atom first); contacts within 1.17 times their covalent radii and 0.7 Å of both atoms' shortest: Nd–O 5.7 per nm² at 2.33–2.55 Å, Ga–Sr 8.5 per nm² at 3.15–3.59 Å", "structure": {"cell_A": [[-7.037, 3.992, 0.0], [-3.518, -7.985, 0.0], [0.0, 0.0, 51.2]], "symbols": "O Sr Pd O Sr O O Sr Pd O Sr O O Sr Pd O Sr O O Sr Pd O Sr O O Sr Pd O Sr O O Sr Pd O Sr O O Sr Pd O Sr O O Sr Pd O Sr O O Sr Pd O Sr O O Sr Pd O Sr O O Sr Pd O Sr O O Sr Pd O Sr O O Sr Pd O Sr O O Sr Pd O Sr O O Sr Pd O Sr O O Sr Pd O Sr O O Sr Pd O Sr O O Sr Pd O Sr O O Sr Pd O Sr O O Sr Pd O Sr O Ga Nd Ga Ga Nd Ga Ga Nd Ga Ga Nd Ga Ga Nd Ga Ga Nd Ga Ga Nd Ga Ga Nd Ga Ga Nd Ga Ga Nd Ga Ga Nd Ga Ga Nd Ga Ga Nd Ga Ga Nd Ga Ga Nd Ga", "substrate_atoms": 120, "positions_from_the_learned_potential_A": [[-5.28, -2.0, 6.6], [-3.52, -3.99, 6.74], [-5.28, -2.0, 8.64], [-5.28, -0.0, 8.56], [-7.04, -0.0, 10.51], [-5.28, -2.0, 10.69], [-7.04, -0.0, 12.97], [-5.28, -2.0, 13.14], [-7.04, -0.0, 15.02], [-7.04, -2.0, 15.02], [-5.28, -2.0, 16.9], [-7.04, -0.0, 17.07], [-5.28, -2.0, 19.36], [-3.52, -3.99, 19.53], [-5.28, -2.0, 21.41], [-5.28, -0.0, 21.41], [-7.04, -0.0, 23.29], [-5.28, -2.0, 23.46], [-7.04, -4.02, 25.82], [-5.26, -1.99, 25.95], [-7.04, -4.01, 27.86], [-6.89, -2.01, 27.86], [-5.3, -1.91, 29.75], [-3.16, -4.07, 29.93], [-5.28, 2.0, 6.6], [-3.52, -0.0, 6.74], [-5.28, 1.99, 8.64], [-8.8, -3.99, 8.56], [-0.0, -0.0, 10.51], [-5.28, 1.99, 10.69], [-0.0, -0.0, 12.97], [-5.28, 2.0, 13.14], [-0.0, -0.0, 15.02], [-7.04, 2.0, 15.02], [-5.28, 2.0, 16.9], [-0.0, -0.0, 17.07], [-5.28, 2.0, 19.36], [-3.52, 0.0, 19.53], [-5.28, 2.0, 21.41], [-8.8, -3.99, 21.41], [-7.04, 3.99, 23.29], [-5.28, 2.0, 23.46], [-7.06, -0.03, 25.78], [-5.26, 1.98, 25.91], [-7.19, -0.03, 27.82], [-6.97, 1.97, 27.76], [-5.36, 1.93, 29.63], [-3.4, 0.01, 30.05], [-1.76, -2.0, 6.6], [-7.04, -0.0, 6.74], [-1.76, -2.0, 8.64], [-1.77, -0.0, 8.56], [-3.52, -0.0, 10.51], [-1.76, -2.0, 10.69], [-3.52, -0.0, 12.97], [-1.76, -2.0, 13.14], [-3.52, -0.0, 15.02], [-3.52, -2.0, 15.02], [-1.76, -2.0, 16.9], [-3.52, -0.0, 17.07], [-1.76, -2.0, 19.36], [-7.04, 0.0, 19.53], [-1.76, -2.0, 21.41], [-1.76, -0.0, 21.41], [-3.52, -0.0, 23.29], [-1.76, -2.0, 23.46], [-3.51, -3.93, 25.77], [-1.76, -1.99, 25.87], [-3.34, -3.97, 27.82], [-3.62, -1.98, 27.94], [-1.69, -1.83, 29.49], [-7.26, -0.02, 29.96], [-5.28, -5.99, 6.6], [-0.0, -0.0, 6.74], [-5.28, -5.99, 8.64], [-5.28, -3.99, 8.56], [-7.04, -3.99, 10.51], [-5.28, -5.99, 10.69], [-7.04, -3.99, 12.97], [-5.28, -5.99, 13.14], [-7.04, -3.99, 15.02], [-3.52, 2.0, 15.02], [-5.28, -5.99, 16.9], [-7.04, -3.99, 17.07], [-5.28, -5.99, 19.36], [-3.52, -7.98, 19.53], [-5.28, -5.99, 21.41], [-5.28, -3.99, 21.41], [-7.04, -3.99, 23.29], [-5.28, -5.99, 23.46], [-3.51, 0.02, 25.82], [-5.28, -5.97, 25.91], [-3.45, 0.02, 27.86], [-6.99, -5.99, 28.04], [-5.13, -5.87, 29.7], [-0.02, 0.0, 29.73], [-8.79, -2.0, 6.6], [-7.04, -3.99, 6.74], [-8.79, -2.0, 8.64], [-1.77, -3.99, 8.56], [-3.52, -3.99, 10.51], [-8.79, -2.0, 10.69], [-3.52, -3.99, 12.97], [-8.8, -2.0, 13.14], [-3.52, -3.99, 15.02], [-3.52, -5.99, 15.02], [-8.8, -2.0, 16.9], [-3.52, -3.99, 17.07], [-8.8, -2.0, 19.36], [-7.04, -3.99, 19.53], [-8.8, -2.0, 21.41], [-1.76, -3.99, 21.41], [-3.52, -3.99, 23.29], [-8.8, -2.0, 23.46], [-7.04, 3.98, 25.67], [-8.79, -2.02, 25.86], [-0.03, -0.01, 27.7], [-3.58, -5.97, 27.72], [-8.85, -2.22, 29.41], [-7.08, -3.98, 30.08], [-4.88, -0.8, 44.6], [-6.37, -3.5, 44.31], [-3.41, -2.49, 43.69], [-7.52, -1.75, 42.02], [-4.6, -0.69, 41.3], [-6.39, -3.55, 40.84], [-4.77, -2.96, 39.03], [-7.7, -1.85, 38.49], [-4.76, -0.75, 37.95], [-7.82, -4.11, 36.14], [-4.97, -3.04, 35.77], [-7.93, -1.91, 34.83], [-6.04, -1.17, 33.3], [-7.49, -4.02, 32.35], [-4.28, -2.82, 32.83], [-6.06, 3.19, 44.6], [-7.54, 0.49, 44.31], [-4.58, 1.5, 43.69], [-1.66, -1.75, 42.02], [-9.29, -4.68, 41.3], [-7.56, 0.44, 40.84], [-5.94, 1.04, 39.03], [-1.83, -1.85, 38.49], [-5.93, 3.24, 37.95], [-1.95, -4.13, 36.16], [-6.16, 0.96, 35.72], [-2.13, -2.02, 34.78], [-7.38, 2.78, 33.09], [-8.73, -0.09, 31.86], [-5.57, 1.28, 32.81], [-3.71, -4.79, 44.6], [-1.68, 0.49, 44.31], [-9.27, -2.49, 43.69], [-6.35, -5.74, 42.02], [-3.43, -4.68, 41.3], [-1.7, 0.44, 40.84], [-3.6, -6.95, 39.03], [-6.52, -5.85, 38.49], [-3.58, -4.74, 37.95], [-3.12, -0.16, 36.14], [-3.76, -7.07, 35.64], [-6.76, -5.95, 34.89], [-4.87, -5.24, 33.26], [-3.08, -0.06, 32.35], [-3.19, -6.82, 32.55]], "relaxed_positions_A": [[-5.28, -2.0, 6.6], [-3.52, -3.99, 6.74], [-5.28, -2.0, 8.64], [-5.28, -0.0, 8.56], [-7.04, -0.0, 10.51], [-5.28, -2.0, 10.69], [-7.04, 0.0, 12.97], [-5.28, -2.0, 13.14], [-7.04, 0.0, 15.02], [-7.04, -2.0, 15.02], [-5.28, -2.0, 16.9], [-7.04, 0.0, 17.07], [-5.28, -2.0, 19.36], [-3.52, -3.99, 19.53], [-5.28, -2.0, 21.41], [-5.28, 0.0, 21.41], [-7.04, 0.0, 23.29], [-5.28, -2.0, 23.46], [-7.03, -4.0, 25.8], [-5.27, -1.99, 25.96], [-7.04, -4.01, 27.86], [-6.96, -2.0, 27.84], [-5.33, -1.92, 29.73], [-3.24, -4.06, 29.94], [-5.28, 2.0, 6.6], [-3.52, -0.0, 6.74], [-5.28, 1.99, 8.64], [-8.8, -3.99, 8.56], [-0.0, -0.0, 10.51], [-5.28, 1.99, 10.69], [0.0, 0.0, 12.97], [-5.28, 2.0, 13.14], [0.0, 0.0, 15.02], [-7.04, 2.0, 15.02], [-5.28, 2.0, 16.9], [0.0, 0.0, 17.07], [-5.28, 2.0, 19.36], [-3.52, 0.0, 19.53], [-5.28, 2.0, 21.41], [-8.8, -3.99, 21.41], [-7.04, 3.99, 23.29], [-5.28, 2.0, 23.46], [-7.04, -0.02, 25.77], [-5.28, 1.98, 25.91], [-7.16, -0.01, 27.83], [-7.04, 1.99, 27.75], [-5.35, 1.94, 29.58], [-3.42, 0.03, 30.06], [-1.76, -2.0, 6.6], [-7.04, -0.0, 6.74], [-1.76, -2.0, 8.64], [-1.77, -0.0, 8.56], [-3.52, -0.0, 10.51], [-1.76, -2.0, 10.69], [-3.52, 0.0, 12.97], [-1.76, -2.0, 13.14], [-3.52, 0.0, 15.02], [-3.52, -2.0, 15.02], [-1.76, -2.0, 16.9], [-3.52, 0.0, 17.07], [-1.76, -2.0, 19.36], [-7.04, 0.0, 19.53], [-1.76, -2.0, 21.41], [-1.76, 0.0, 21.41], [-3.52, 0.0, 23.29], [-1.76, -2.0, 23.46], [-3.51, -3.94, 25.77], [-1.77, -1.99, 25.89], [-3.4, -3.98, 27.83], [-3.61, -2.0, 27.93], [-1.7, -1.86, 29.55], [-7.28, -0.02, 29.96], [-5.28, -5.99, 6.6], [-0.0, -0.0, 6.74], [-5.28, -5.99, 8.64], [-5.28, -3.99, 8.56], [-7.04, -3.99, 10.51], [-5.28, -5.99, 10.69], [-7.04, -3.99, 12.97], [-5.28, -5.99, 13.14], [-7.04, -3.99, 15.02], [-3.52, 2.0, 15.02], [-5.28, -5.99, 16.9], [-7.04, -3.99, 17.07], [-5.28, -5.99, 19.36], [-3.52, -7.98, 19.53], [-5.28, -5.99, 21.41], [-5.28, -3.99, 21.41], [-7.04, -3.99, 23.29], [-5.28, -5.99, 23.46], [-3.52, -0.0, 25.81], [-5.28, -5.97, 25.91], [-3.47, 0.0, 27.87], [-7.01, -5.99, 27.88], [-5.17, -5.88, 29.68], [-0.0, 0.01, 29.74], [-8.79, -2.0, 6.6], [-7.04, -3.99, 6.74], [-8.79, -2.0, 8.64], [-1.77, -3.99, 8.56], [-3.52, -3.99, 10.51], [-8.79, -2.0, 10.69], [-3.52, -3.99, 12.97], [-8.8, -2.0, 13.14], [-3.52, -3.99, 15.02], [-3.52, -5.99, 15.02], [-8.8, -2.0, 16.9], [-3.52, -3.99, 17.07], [-8.8, -2.0, 19.36], [-7.04, -3.99, 19.53], [-8.8, -2.0, 21.41], [-1.76, -3.99, 21.41], [-3.52, -3.99, 23.29], [-8.8, -2.0, 23.46], [-7.04, 3.98, 25.66], [-8.79, -2.0, 25.88], [-0.02, 0.0, 27.71], [-3.56, -5.98, 27.71], [-8.84, -2.17, 29.45], [-7.12, -4.04, 30.08], [-4.84, -0.81, 44.38], [-6.33, -3.51, 44.09], [-3.36, -2.5, 43.47], [-7.47, -1.76, 41.8], [-4.56, -0.7, 41.08], [-6.34, -3.56, 40.62], [-4.72, -2.97, 38.81], [-7.65, -1.86, 38.27], [-4.71, -0.76, 37.73], [-7.79, -4.09, 35.99], [-4.92, -3.07, 35.59], [-7.76, -1.89, 34.88], [-6.11, -1.21, 33.16], [-7.58, -4.07, 32.36], [-4.35, -2.81, 32.67], [-6.01, 3.18, 44.38], [-7.5, 0.48, 44.09], [-4.53, 1.49, 43.47], [-1.61, -1.76, 41.8], [-9.25, -4.69, 41.08], [-7.51, 0.43, 40.62], [-5.9, 1.03, 38.81], [-1.79, -1.86, 38.27], [-5.88, 3.23, 37.73], [-1.92, -4.1, 36.02], [-6.11, 0.94, 35.56], [-1.92, -1.92, 34.88], [-7.41, 2.79, 33.05], [-8.82, -0.11, 31.99], [-5.67, 1.23, 32.63], [-3.66, -4.8, 44.38], [-1.64, 0.48, 44.09], [-9.23, -2.5, 43.47], [-6.3, -5.75, 41.8], [-3.38, -4.69, 41.08], [-1.65, 0.43, 40.62], [-3.55, -6.96, 38.81], [-6.48, -5.86, 38.27], [-3.54, -4.75, 37.73], [-3.09, -0.1, 36.01], [-3.73, -7.07, 35.5], [-6.57, -5.89, 34.89], [-4.87, -5.22, 33.16], [-3.14, -0.07, 32.36], [-3.25, -6.86, 32.4]], "largest_force_eV_per_A": 0.076}, "notes_on_the_results": {"warnings": ["The Fermi level has reached r²SCAN's own conduction band, whose carriers hold it back, so the barriers are less sure. The edges are read just behind the relaxed atoms."]}, "run_times": ["structure search with the learned potential PET-MAD and D3 (165 atoms): 168 s on 16 vCPUs (Intel Xeon).", "r²SCAN+rVV10 potentials and edges of a bulk crystal in our DFT code (6 atoms): 5 s on 16 vCPUs (AMD EPYC).", "HSE06 band edges of a bulk crystal in our DFT code (6 atoms): 12 s on 16 vCPUs (AMD EPYC).", "r²SCAN+rVV10 relaxation of a slab in our DFT code, 3 runs (45 to 165 atoms): 58 to 607 s each on 16 vCPUs (AMD EPYC, Intel Xeon).", "r²SCAN+rVV10 single point of a slab in our DFT code (165 atoms): 367 s on 60 vCPUs (Intel Xeon).", "r²SCAN+rVV10 single point of a slab in our DFT code, 2 runs (45 to 120 atoms): 69 to 151 s each on 16 vCPUs (AMD EPYC, Intel Xeon)."]}